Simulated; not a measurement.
{"material": "P6₃/mmc LaSeF(0001) on P-3m1 SrZn₂As₂(0001)", "family": "junctions of semiconductors and insulators", "design": {"substrate": "SrZn2As2", "film": "LaSeF", "fit": 1}, "method": "One abrupt interface between two stoichiometric slabs in vacuum, at 0 K, with the film strained to the substrate. Indices are on the axes of each space group's standard setting. Each crystal was relaxed beforehand in r²SCAN+rVV10 in VASP. The learned potential PET-MAD ranked its faces and endings, and with D3 chose the arrangement, and but for magnetic metals and some other magnets set the film's thinning and inner displacements and each slab's far face, which DFT holds as they are. r²SCAN+rVV10 in our DFT code (PAW, 480 eV, dipole correction) relaxed up to 6 Å on each side of the interface, and the same atoms of each slab alone, for up to three pairs of endings. The values are those of the pair with the highest work of separation less the cost of its two cuts, which is the potential's less what the bare slabs gain in DFT. Band edges are those of the unstrained bulk crystals in HSE06, plus any spin–orbit shift from r²SCAN in VASP, lined up by the atoms' potentials in each slab's middle, and followed to the interface along any field there.", "check_against_measurements": {"summary": "The valence offsets were compared with published measurements on 103 pairs, whatever face was measured, and the conduction offsets on 40, many of them derived from measured gaps. They were 0.91 and 0.93 eV off (root mean square). Half of the valence offsets were within 0.38 eV, but 19 missed by over 1 eV, and the worst by 3.9 eV. Sorted afterwards, those with a face that is said to be made neutral by a partly filled plane, or with a warning of a field, did no better than predicting no change, and those with a gap of over 6 eV were about 1.2 eV off. The work and the dipole are unchecked. About a fifth of the library was added after this comparison: most of its magnets, ordered alloys and semimetals, every crystal of over 24 atoms, and those with Pr, Nd or a noble gas.", "properties": {"valence offset": {"bar": "missed, with a mean error in a change of 0.92 eV, against a bar of 0.35 and 1.76 for predicting no change", "least_change_taken_as_resolved": "0.95 eV"}, "conduction offset": {"bar": "missed, with a mean error in a change of 0.70 eV, against a bar of 0.35 and 1.42 for predicting no change", "least_change_taken_as_resolved": "0.95 eV"}}}, "warnings": ["Nothing tests how far the two crystals would react in time, or whether this interface could be grown. Other faces, endings or oxygen contents can give very different values."], "caution": "Some of these results are doubtful; see the notes after them.", "substrate": {"formula": "SrZn2As2", "space_group": "P-3m1", "lattice_lengths_A": [4.202, 4.202, 7.247], "face": "(0001)", "cells_in_the_ending": 1, "outer_planes_before_relaxing": "Zn, As at 0.7 Å, Sr at 2.7 Å", "on_the_relaxed_bare_face": "each element's outermost atom lies at a depth of 0.0 Å for Zn, 0.3 Å for As and 2.5 Å for Sr", "hse06_gap_eV": 1.09, "r2scan_rvv10_gap_without_spin_orbit_coupling_eV": 0.73, "spin_orbit_coupling_included": true, "bare_ionisation_energy_eV": 4.71, "bare_electron_affinity_eV": 3.62}, "film": {"formula": "LaSeF", "space_group": "P6_3/mmc", "lattice_lengths_A": [4.205, 4.205, 8.193], "face": "(0001)", "cells_in_the_ending": 2, "outer_planes_before_relaxing": "LaF, Se₂ at 2.0 Å", "on_the_relaxed_bare_face": "each element's outermost atom lies at a depth of 0.0 Å for F, 1.1 Å for La and 2.7 Å for Se", "note": "The lattice lengths are the unstrained crystal's, and the bare levels the strained film's.", "hse06_gap_eV": 2.45, "r2scan_rvv10_gap_without_spin_orbit_coupling_eV": 2.08, "spin_orbit_coupling_included": true, "bare_ionisation_energy_eV": 4.55, "bare_electron_affinity_eV": 2.1}, "fit": "2 cells of LaSeF(0001) on 2 of SrZn₂As₂(0001), with [2-1-10] along [11-20], in 30.6 Å² and 70 atoms; the film is strained by −0.1% and −0.1% in the plane and +0.1% along its normal", "values": {"valence_offset_eV": -0.41, "conduction_offset_eV": 0.95, "work_of_separation_J_per_m2": 0.53, "shortest_distance_across_A": 2.04, "interface_dipole_eV": -0.57, "alignment": "straddling (type I), with the lower conduction edge in SrZn₂As₂ and the higher valence edge in SrZn₂As₂"}, "standard_errors": {}, "definitions": {"valence_offset_eV": "The film's valence edge less the substrate's.", "conduction_offset_eV": "The film's conduction edge less the substrate's.", "work_of_separation_J_per_m2": "The energy to part the interface into two relaxed slabs, with the film still strained.", "shortest_distance_across_A": "The shortest distance between an atom of the substrate and one of the film.", "interface_dipole_eV": "How far joining raises the film's levels against the substrate's, from where a common vacuum level puts them."}, "search": ["the learned potential PET-MAD, with D3's dispersion, relaxed 32 placings of 2 pairs of endings, and has a work of separation of 0.59 J/m² for this one", "SrZn₂As₂ ends, before relaxing and in one cell of its face, in Zn, As at 0.7 Å, Sr at 2.7 Å", "LaSeF(0001) is made neutral by a partly filled outer plane, and ends, before relaxing and in 2 cells of its face, in LaF, Se₂ at 2.0 Å"], "other_endings": ["in the same DFT with LaSeF ending in Se, La₂F₂ at 2.0 Å, which ranks 0.19 J/m² behind: valence offset −2.56 eV, conduction offset −1.20 eV, dipole −0.17 eV and work of separation 0.42 J/m², with a bare ionisation energy of 7.10 eV for LaSeF and Se–Zn nearest across (its joined cell's furthest atom, of F, moved 0.54 Å; less sure, for charge in r²SCAN's own bands)"], "bonding": "shortest distance across 2.04 Å (F–Zn, the film's atom first); contacts within 1.17 times their covalent radii and 0.7 Å of both atoms' shortest: F–Zn 3.3 per nm² at 2.04 Å, La–As 3.3 per nm² at 3.44 Å", "structure": {"cell_A": [[4.202, 0.0, 0.0], [0.0, 7.278, 0.0], [0.0, 0.0, 64.0]], "symbols": "Zn As Sr As Zn Zn As Sr As Zn Zn As Sr As Zn Zn As Sr As Zn Zn As Sr As Zn Zn As Sr As Zn Zn As Sr As Zn Zn As Sr As Zn La F Se Se La F La F Se Se La F La F Se Se La F La F Se Se La F La F Se Se La F", "substrate_atoms": 40, "positions_from_the_learned_potential_A": [[2.1, 1.21, 6.84], [4.2, 2.43, 7.18], [0.0, 0.0, 9.29], [2.1, 1.21, 11.26], [-0.0, 2.43, 11.98], [2.1, 1.21, 13.85], [-0.0, 2.43, 14.57], [0.0, 0.0, 16.54], [2.1, 1.21, 18.51], [-0.0, 2.43, 19.23], [2.1, 1.21, 21.1], [-0.0, 2.43, 21.82], [0.0, 0.0, 23.78], [2.1, 1.21, 25.75], [-0.0, 2.43, 26.47], [2.1, 1.21, 28.34], [4.2, 2.42, 29.07], [4.2, 7.27, 31.01], [2.09, 1.23, 33.08], [4.2, 2.37, 33.51], [4.2, 4.85, 6.84], [2.1, 6.06, 7.18], [2.1, 3.64, 9.29], [4.2, 4.85, 11.26], [2.1, 6.07, 11.98], [4.2, 4.85, 13.85], [2.1, 6.07, 14.57], [2.1, 3.64, 16.54], [4.2, 4.85, 18.51], [2.1, 6.07, 19.23], [4.2, 4.85, 21.1], [2.1, 6.07, 21.82], [2.1, 3.64, 23.78], [4.2, 4.85, 25.75], [2.1, 6.07, 26.47], [4.2, 4.85, 28.34], [2.1, 6.07, 29.07], [2.09, 3.64, 31.0], [4.19, 4.81, 33.12], [2.09, 6.09, 33.5], [2.09, 5.98, 56.05], [4.19, 5.67, 57.16], [2.08, 3.8, 54.38], [4.19, 0.13, 54.46], [2.09, 1.39, 52.38], [4.19, 2.56, 52.38], [4.19, 5.01, 52.36], [2.09, 6.26, 52.35], [2.09, 3.8, 50.31], [4.19, 0.16, 50.31], [4.19, 2.59, 48.26], [2.09, 1.38, 48.26], [2.09, 6.23, 48.26], [4.19, 5.02, 48.26], [2.09, 3.8, 46.22], [4.19, 0.16, 46.22], [2.09, 1.38, 44.17], [4.19, 2.59, 44.17], [4.19, 5.02, 44.17], [2.09, 6.23, 44.17], [2.09, 3.8, 42.12], [4.19, 0.16, 42.12], [4.2, 2.57, 40.03], [2.09, 1.41, 40.09], [2.09, 6.25, 40.06], [4.19, 4.98, 40.04], [2.09, 3.78, 37.94], [4.19, 0.2, 38.09], [4.19, 5.24, 36.44], [2.09, 6.03, 35.56]], "relaxed_positions_A": [[2.1, 1.21, 6.84], [4.2, 2.43, 7.18], [0.0, 0.0, 9.29], [2.1, 1.21, 11.26], [0.0, 2.43, 11.98], [2.1, 1.21, 13.85], [0.0, 2.43, 14.57], [0.0, 0.0, 16.54], [2.1, 1.21, 18.51], [0.0, 2.43, 19.23], [2.1, 1.21, 21.1], [0.0, 2.43, 21.82], [0.0, 0.0, 23.78], [2.1, 1.21, 25.75], [0.0, 2.43, 26.47], [2.1, 1.21, 28.34], [4.2, 2.42, 29.05], [4.2, 7.27, 31.03], [2.1, 1.23, 33.07], [4.2, 2.38, 33.47], [4.2, 4.85, 6.84], [2.1, 6.06, 7.18], [2.1, 3.64, 9.29], [4.2, 4.85, 11.26], [2.1, 6.07, 11.98], [4.2, 4.85, 13.85], [2.1, 6.07, 14.57], [2.1, 3.64, 16.54], [4.2, 4.85, 18.51], [2.1, 6.07, 19.23], [4.2, 4.85, 21.1], [2.1, 6.07, 21.82], [2.1, 3.64, 23.78], [4.2, 4.85, 25.75], [2.1, 6.07, 26.47], [4.2, 4.85, 28.34], [2.1, 6.06, 29.06], [2.1, 3.64, 31.01], [4.2, 4.82, 33.1], [2.1, 6.08, 33.5], [2.1, 6.01, 56.13], [4.2, 5.7, 57.25], [2.09, 3.83, 54.46], [4.2, 0.15, 54.54], [2.1, 1.41, 52.46], [4.2, 2.59, 52.46], [4.2, 5.03, 52.44], [2.1, 6.28, 52.43], [2.09, 3.83, 50.4], [4.2, 0.19, 50.4], [4.2, 2.62, 48.35], [2.09, 1.4, 48.35], [2.09, 6.25, 48.35], [4.2, 5.04, 48.35], [2.09, 3.83, 46.3], [4.2, 0.19, 46.3], [2.09, 1.4, 44.25], [4.2, 2.62, 44.25], [4.2, 5.04, 44.25], [2.09, 6.25, 44.25], [2.09, 3.83, 42.2], [4.2, 0.19, 42.2], [4.2, 2.6, 40.15], [2.09, 1.43, 40.16], [2.09, 6.28, 40.15], [4.2, 5.01, 40.1], [2.09, 3.81, 38.01], [4.2, 0.22, 38.15], [4.2, 5.26, 36.5], [2.1, 5.98, 35.55]], "largest_force_eV_per_A": 0.018}, "notes_on_the_results": {"warnings": ["LaSeF's bare levels, and so the dipole, are those of its partly filled plane, and may be far from a real surface's. So may the line-up, where the crystals hardly bond."]}, "run_times": ["structure search with the learned potential PET-MAD and D3 (70 atoms): 121 s on 16 vCPUs (AMD EPYC).", "r²SCAN+rVV10 potentials and edges of a bulk crystal in our DFT code, 2 runs (5 to 6 atoms): 5 to 6 s each on 16 vCPUs (AMD EPYC).", "HSE06 band edges of a bulk crystal in our DFT code, 2 runs (5 to 6 atoms): 7 to 10 s each on 16 vCPUs (AMD EPYC).", "r²SCAN+rVV10 relaxation of a slab in our DFT code, 5 runs (30 to 70 atoms): 26 to 159 s each on 16 vCPUs (AMD EPYC, Intel Xeon).", "r²SCAN+rVV10 single point of a slab in our DFT code, 5 runs (30 to 70 atoms): 18 to 212 s each on 16 vCPUs (AMD EPYC, Intel Xeon)."]}